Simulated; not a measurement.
{"material": "Pnma CaMnO₃(001) on P3₁21 Te(10-10)", "family": "junctions of semiconductors and insulators", "design": {"substrate": "Te", "film": "CaMnO3", "fit": 1}, "method": "One abrupt interface between two stoichiometric slabs in vacuum, at 0 K, with the film strained to the substrate. Indices are on the axes of each space group's standard setting. Each crystal was relaxed beforehand in r²SCAN+rVV10 in VASP. The learned potential PET-MAD ranked its faces and endings, and with D3 chose the arrangement, and but for magnetic metals and some other magnets set the film's thinning and inner displacements and each slab's far face, which DFT holds as they are. r²SCAN+rVV10 in our DFT code (PAW, 480 eV, dipole correction) relaxed up to 6 Å on each side of the interface, and the same atoms of each slab alone, for up to three pairs of endings. The values are those of the pair with the highest work of separation less the cost of its two cuts, which is the potential's less what the bare slabs gain in DFT. Band edges are those of the unstrained bulk crystals in HSE06, plus any spin–orbit shift from r²SCAN in VASP, lined up by the atoms' potentials in each slab's middle, and followed to the interface along any field there.", "check_against_measurements": {"summary": "The valence offsets were compared with published measurements on 103 pairs, whatever face was measured, and the conduction offsets on 40, many of them derived from measured gaps. They were 0.91 and 0.93 eV off (root mean square). Half of the valence offsets were within 0.38 eV, but 19 missed by over 1 eV, and the worst by 3.9 eV. Sorted afterwards, those with a face that is said to be made neutral by a partly filled plane, or with a warning of a field, did no better than predicting no change, and those with a gap of over 6 eV were about 1.2 eV off. The work and the dipole are unchecked. About a fifth of the library was added after this comparison: most of its magnets, ordered alloys and semimetals, every crystal of over 24 atoms, and those with Pr, Nd or a noble gas.", "properties": {"valence offset": {"bar": "missed, with a mean error in a change of 0.92 eV, against a bar of 0.35 and 1.76 for predicting no change", "least_change_taken_as_resolved": "0.95 eV"}, "conduction offset": {"bar": "missed, with a mean error in a change of 0.70 eV, against a bar of 0.35 and 1.42 for predicting no change", "least_change_taken_as_resolved": "0.95 eV"}}}, "warnings": ["Real CaMnO₃ has another antiferromagnetic order than this one.", "HSE06 can miss a magnet's gap by over 1 eV. It makes those of iron(III)'s and chromium(III)'s oxides too wide, and those of manganese(II)'s compounds too narrow.", "Nothing tests how far the two crystals would react in time, or whether this interface could be grown. Other faces, endings or oxygen contents can give very different values."], "caution": "Some of these results are doubtful; see the notes after them.", "substrate": {"formula": "Te", "space_group": "P3_121", "lattice_lengths_A": [4.467, 4.467, 5.95], "face": "(10-10)", "cells_in_the_ending": 1, "outer_planes_before_relaxing": "Te, Te at 1.0 Å, Te at 2.1 Å", "hse06_gap_eV": 0.41, "r2scan_rvv10_gap_without_spin_orbit_coupling_eV": 0.34, "spin_orbit_coupling_included": true, "bare_ionisation_energy_eV": 4.7, "bare_electron_affinity_eV": 4.29}, "film": {"formula": "CaMnO3", "space_group": "Pnma", "lattice_lengths_A": [5.281, 7.41, 5.243], "face": "(001)", "cells_in_the_ending": 1, "outer_planes_before_relaxing": "O₂, O at 0.7 Å, Ca₂Mn₂ at 1.1 Å, O at 1.5 Å", "on_the_relaxed_bare_face": "each element's outermost atom lies at a depth of 0.0 Å for O, 0.7 Å for Ca and 1.1 Å for Mn", "space_group_note": "The group is that without the spins. The cell was relaxed in a magnetic order of lower symmetry.", "note": "The lattice lengths are the unstrained crystal's, and the bare levels the strained film's.", "hse06_gap_eV": 1.91, "r2scan_rvv10_gap_without_spin_orbit_coupling_eV": 1.12, "spin_orbit_coupling_included": false, "bare_ionisation_energy_eV": 7.41, "bare_electron_affinity_eV": 5.5}, "fit": "2 cells of CaMnO₃(001) on 3 of Te(10-10), with [010] along [1-21-3], in 79.7 Å² and 234 atoms; the film is strained by +3.9% and −1.9% in the plane and −0.1% along its normal", "values": {"valence_offset_eV": -2.19, "conduction_offset_eV": -0.7, "work_of_separation_J_per_m2": 0.65, "shortest_distance_across_A": 2.51, "interface_dipole_eV": 0.51, "alignment": "a broken gap (type III), with the lower conduction edge in CaMnO₃ and the higher valence edge in Te"}, "standard_errors": {"valence_offset_eV": 0.2, "conduction_offset_eV": 0.2, "interface_dipole_eV": 0.2}, "definitions": {"valence_offset_eV": "The film's valence edge less the substrate's.", "conduction_offset_eV": "The film's conduction edge less the substrate's.", "work_of_separation_J_per_m2": "The energy to part the interface into two relaxed slabs, with the film still strained.", "shortest_distance_across_A": "The shortest distance between an atom of the substrate and one of the film.", "interface_dipole_eV": "How far joining raises the film's levels against the substrate's, from where a common vacuum level puts them.", "standard_errors": "Rough allowances for tied endings, a field in a slab, charge in r²SCAN's bands or a semimetal's gap on the k-mesh. They aren't statistical, and leave out the method's own error."}, "search": ["the learned potential PET-MAD, with D3's dispersion, relaxed 32 placings, and has a work of separation of 0.30 J/m² for this one", "Te ends, before relaxing and in one cell of its face, in Te, Te at 1.0 Å, Te at 2.1 Å", "CaMnO₃ ends, before relaxing and in one cell of its face, in O₂, O at 0.7 Å, Ca₂Mn₂ at 1.1 Å, O at 1.5 Å", "the potential has no spin, and was given Ge in place of Mn"], "other_endings": [], "bonding": "shortest distance across 2.51 Å (O–Te, the film's atom first); contacts within 1.17 times their covalent radii and 0.7 Å of both atoms' shortest: Ca–Te 2.5 per nm² at 3.38–3.61 Å", "magnetism": ["bulk CaMnO₃ is antiferromagnetic, with 2.7 µB on Mn, which came lowest from 4 collinear starts in VASP's r²SCAN before it was relaxed, by 2 meV for each magnetic atom; longer and non-collinear orders weren't tried, and the real crystal's may differ", "in our DFT code's spheres, which differ from VASP's, its magnetic atoms nearest the interface have 2.2 to 2.3 µB on Mn, against 1.4 to 2.3 µB on Mn at the bare face; inside the slab they have 2.4 to 2.5 µB on Mn", "CaMnO₃'s cells are counted as magnetic ones, and its slab's moments needn't cancel", "with spins started as in the bulk, the joined cell has 0.3 µB, and its parts 0.2"], "moments_of_the_structures_atoms_bohr_magnetons": [-0.0, -0.0, 0.0, -0.0, -0.0, 0.0, -0.0, -0.0, 0.0, -0.0, -0.0, -0.0, -0.0, 0.0, 0.0, 0.0, -0.0, 0.0, -0.0, -0.0, 0.0, -0.0, -0.0, 0.0, -0.0, -0.0, 0.0, 0.0, -0.0, 0.0, 0.0, -0.01, 0.0, -0.01, 0.0, -0.0, -0.0, -0.0, 0.0, -0.0, -0.0, 0.0, -0.0, -0.0, 0.0, -0.0, -0.0, 0.0, -0.0, 0.0, -0.0, -0.0, 0.01, 0.01, -0.06, 0.05, -0.02, -0.0, 2.06, -2.12, -0.0, -0.06, -0.07, 0.08, -0.02, 0.04, 0.05, -0.0, 2.41, -2.35, -0.0, 0.05, -0.03, 0.02, -0.07, 0.07, -0.0, -0.0, 2.52, -2.45, 0.0, -0.0, -0.04, 0.04, -0.05, 0.05, -0.01, 0.0, 2.48, -2.45, 0.0, -0.01, -0.04, 0.04, -0.04, 0.04, -0.01, 0.0, 2.47, -2.45, 0.0, -0.01, -0.04, 0.04, -0.04, 0.04, -0.01, 0.0, 2.46, -2.45, 0.0, -0.01, -0.04, 0.04, -0.04, 0.05, -0.0, 0.0, 2.47, -2.45, 0.0, -0.01, -0.05, 0.05, -0.04, 0.04, 0.0, 0.0, 2.46, -2.44, 0.0, -0.01, -0.01, 0.02, -0.05, 0.05, -0.01, 0.0, 2.26, -2.24, -0.0, 0.01, -0.12, 0.05, -0.06, 0.05, -0.02, -0.0, 2.06, -2.12, -0.0, -0.06, -0.07, 0.08, -0.02, 0.04, 0.05, -0.0, 2.41, -2.35, -0.0, 0.05, -0.03, 0.02, -0.07, 0.07, -0.0, -0.0, 2.52, -2.45, 0.0, -0.0, -0.04, 0.04, -0.05, 0.05, -0.01, 0.0, 2.48, -2.45, 0.0, -0.01, -0.04, 0.04, -0.04, 0.04, -0.01, 0.0, 2.47, -2.45, 0.0, -0.01, -0.04, 0.04, -0.04, 0.04, -0.01, 0.0, 2.46, -2.45, 0.0, -0.01, -0.04, 0.04, -0.05, 0.05, -0.01, 0.0, 2.47, -2.45, 0.0, -0.01, -0.05, 0.05, -0.04, 0.05, 0.01, 0.0, 2.44, -2.43, 0.0, -0.01, -0.02, 0.04, -0.04, 0.04, -0.01, -0.0, 2.32, -2.27, -0.0, 0.01, -0.08, 0.07], "structure": {"cell_A": [[4.467, 5.95, 0.0], [-8.933, 5.95, 0.0], [0.0, 0.0, 60.48]], "symbols": "Te Te Te Te Te Te Te Te Te Te Te Te Te Te Te Te Te Te Te Te Te Te Te Te Te Te Te Te Te Te Te Te Te Te Te Te Te Te Te Te Te Te Te Te Te Te Te Te Te Te Te Te Te Te O O O Ca Mn Mn Ca O O O O O O Ca Mn Mn Ca O O O O O O Ca Mn Mn Ca O O O O O O Ca Mn Mn Ca O O O O O O Ca Mn Mn Ca O O O O O O Ca Mn Mn Ca O O O O O O Ca Mn Mn Ca O O O O O O Ca Mn Mn Ca O O O O O O Ca Mn Mn Ca O O O O O O Ca Mn Mn Ca O O O O O O Ca Mn Mn Ca O O O O O O Ca Mn Mn Ca O O O O O O Ca Mn Mn Ca O O O O O O Ca Mn Mn Ca O O O O O O Ca Mn Mn Ca O O O O O O Ca Mn Mn Ca O O O O O O Ca Mn Mn Ca O O O O O O Ca Mn Mn Ca O O O", "substrate_atoms": 54, "positions_from_the_learned_potential_A": [[-1.72, 5.84, 6.68], [-3.4, 7.85, 7.59], [-1.65, 9.83, 8.71], [-3.89, 5.94, 10.6], [-1.18, 7.93, 11.61], [-3.87, 9.92, 12.64], [-1.64, 5.95, 14.46], [-3.42, 7.93, 15.48], [-1.64, 9.92, 16.51], [-3.87, 5.95, 18.32], [-1.18, 7.93, 19.35], [-3.87, 9.92, 20.38], [-1.64, 5.95, 22.19], [-3.42, 7.93, 23.22], [-1.64, 9.91, 24.22], [-3.96, 6.04, 26.18], [-1.2, 7.95, 27.24], [-3.85, 10.07, 28.12], [-6.18, 5.84, 6.68], [1.07, 1.9, 7.59], [2.82, 3.88, 8.71], [-8.36, 5.94, 10.6], [-5.65, 7.93, 11.61], [0.59, 3.97, 12.64], [-6.11, 5.95, 14.46], [1.05, 1.98, 15.48], [2.83, 3.97, 16.51], [-8.34, 5.95, 18.32], [-5.65, 7.93, 19.35], [0.59, 3.97, 20.38], [-6.11, 5.95, 22.19], [1.05, 1.98, 23.22], [2.8, 3.98, 24.23], [-8.34, 6.04, 26.09], [-5.66, 8.06, 27.29], [0.37, 4.02, 28.18], [2.75, 5.84, 6.68], [1.07, 7.85, 7.59], [-1.65, 3.88, 8.71], [0.57, 5.94, 10.6], [-1.18, 1.98, 11.61], [-3.87, 3.97, 12.64], [2.83, 5.95, 14.46], [1.05, 7.93, 15.48], [-1.64, 3.97, 16.51], [0.59, 5.95, 18.32], [-1.18, 1.98, 19.35], [-3.87, 3.97, 20.38], [2.83, 5.95, 22.19], [1.05, 7.93, 23.22], [-1.67, 3.98, 24.25], [0.48, 5.95, 26.12], [-1.24, 1.99, 27.13], [-3.91, 3.98, 28.08], [-6.82, 6.3, 53.8], [-4.87, 9.45, 53.75], [3.82, 6.26, 53.25], [-4.97, 7.31, 52.91], [3.24, 4.57, 52.72], [-8.05, 7.12, 52.91], [-2.68, 10.24, 52.93], [-3.32, 5.84, 52.97], [-5.62, 5.32, 51.38], [-2.69, 8.13, 51.96], [-7.8, 6.85, 51.11], [-4.7, 10.31, 51.23], [-5.24, 7.81, 50.53], [-0.91, 9.31, 50.06], [-4.21, 9.18, 49.89], [-6.44, 6.14, 50.04], [1.22, 3.14, 50.41], [-2.89, 10.46, 49.57], [-4.94, 5.57, 48.88], [-3.05, 8.01, 48.99], [-7.19, 7.0, 48.56], [-5.28, 9.6, 48.5], [3.72, 6.13, 47.76], [-5.15, 7.56, 47.45], [2.53, 4.69, 47.41], [0.29, 1.72, 47.41], [-3.19, 10.75, 47.36], [-3.13, 6.22, 47.05], [-5.6, 5.32, 46.29], [-3.02, 8.72, 46.28], [-7.83, 6.81, 45.9], [-5.26, 10.21, 45.91], [-5.36, 7.71, 45.14], [-0.96, 9.26, 44.83], [-4.17, 9.15, 44.79], [-6.4, 6.18, 44.79], [1.55, 3.1, 44.74], [-2.98, 10.6, 44.43], [-4.98, 5.55, 43.67], [-3.09, 8.1, 43.66], [-7.21, 7.04, 43.28], [-5.32, 9.59, 43.29], [3.72, 6.13, 42.52], [-5.15, 7.56, 42.21], [2.53, 4.69, 42.17], [0.29, 1.72, 42.17], [-3.19, 10.75, 42.13], [-3.13, 6.22, 41.81], [-5.6, 5.32, 41.05], [-3.02, 8.72, 41.04], [-7.83, 6.81, 40.67], [-5.26, 10.21, 40.68], [-5.36, 7.71, 39.91], [-0.96, 9.26, 39.59], [-4.17, 9.15, 39.55], [-6.4, 6.18, 39.55], [1.55, 3.1, 39.51], [-2.98, 10.6, 39.19], [-4.98, 5.55, 38.43], [-3.09, 8.1, 38.42], [-7.21, 7.04, 38.05], [-5.32, 9.59, 38.06], [3.72, 6.13, 37.29], [-5.15, 7.56, 36.97], [2.53, 4.69, 36.93], [0.29, 1.72, 36.93], [-3.19, 10.75, 36.89], [-3.13, 6.22, 36.58], [-5.65, 5.33, 35.75], [-3.0, 8.73, 35.82], [-7.83, 6.81, 35.48], [-5.28, 10.23, 35.42], [-5.44, 7.83, 34.72], [-0.87, 9.23, 34.16], [-4.14, 9.06, 34.44], [-6.34, 6.26, 34.26], [1.44, 3.0, 34.16], [-3.26, 10.49, 33.81], [-4.98, 5.52, 33.28], [-3.27, 7.95, 33.23], [-7.24, 6.95, 32.92], [-5.74, 9.62, 32.06], [3.66, 6.12, 31.6], [-6.07, 7.86, 30.76], [2.19, 5.03, 31.7], [-0.6, 1.92, 31.37], [-3.48, 10.56, 31.49], [-3.44, 5.8, 30.97], [-6.2, 5.69, 30.52], [-3.62, 8.48, 30.5], [-2.36, 3.32, 53.8], [-0.41, 6.47, 53.75], [-0.65, 9.23, 53.25], [-0.51, 4.33, 52.91], [-1.23, 7.55, 52.72], [-3.58, 4.15, 52.91], [1.78, 7.27, 52.93], [1.14, 2.86, 52.97], [-1.16, 2.34, 51.38], [1.78, 5.15, 51.96], [-3.34, 3.87, 51.11], [-0.23, 7.34, 51.23], [-0.78, 4.83, 50.53], [3.56, 6.33, 50.06], [0.26, 6.2, 49.89], [-1.98, 3.16, 50.04], [-3.24, 6.12, 50.41], [1.57, 7.49, 49.57], [-0.47, 2.6, 48.88], [1.42, 5.04, 48.99], [-2.72, 4.02, 48.56], [-0.82, 6.63, 48.5], [-0.75, 9.11, 47.76], [-0.69, 4.59, 47.45], [-1.94, 7.67, 47.41], [-4.17, 4.69, 47.41], [1.27, 7.77, 47.36], [1.33, 3.25, 47.05], [-1.13, 2.34, 46.29], [1.45, 5.75, 46.28], [-3.36, 3.83, 45.9], [-0.79, 7.23, 45.91], [-0.9, 4.74, 45.14], [3.51, 6.29, 44.83], [0.29, 6.18, 44.79], [-1.94, 3.2, 44.79], [-2.92, 6.07, 44.74], [1.49, 7.62, 44.43], [-0.51, 2.58, 43.67], [1.38, 5.13, 43.66], [-2.74, 4.06, 43.28], [-0.86, 6.61, 43.29], [-0.75, 9.11, 42.52], [-0.69, 4.59, 42.21], [-1.94, 7.67, 42.17], [-4.17, 4.69, 42.17], [1.27, 7.77, 42.13], [1.33, 3.25, 41.81], [-1.13, 2.34, 41.05], [1.45, 5.75, 41.04], [-3.36, 3.83, 40.67], [-0.79, 7.23, 40.68], [-0.9, 4.74, 39.91], [3.51, 6.29, 39.59], [0.29, 6.18, 39.55], [-1.94, 3.2, 39.55], [-2.92, 6.07, 39.51], [1.49, 7.62, 39.19], [-0.51, 2.58, 38.43], [1.38, 5.13, 38.42], [-2.74, 4.06, 38.05], [-0.86, 6.61, 38.06], [-0.75, 9.11, 37.29], [-0.69, 4.59, 36.97], [-1.94, 7.67, 36.93], [-4.17, 4.69, 36.93], [1.27, 7.77, 36.89], [1.33, 3.25, 36.58], [-1.19, 2.32, 35.68], [1.44, 5.8, 35.9], [-3.38, 3.84, 35.45], [-0.88, 7.2, 35.38], [-0.74, 4.73, 34.6], [3.84, 6.19, 34.16], [0.41, 6.12, 34.47], [-1.99, 3.13, 34.2], [-2.83, 5.92, 34.27], [1.13, 7.66, 33.8], [-0.63, 2.39, 33.12], [1.56, 5.17, 33.37], [-2.69, 4.06, 32.89], [-1.28, 6.75, 32.06], [-0.94, 9.35, 31.74], [-1.3, 4.72, 31.11], [-2.8, 7.44, 31.58], [-4.95, 5.06, 31.54], [0.64, 7.84, 31.47], [0.78, 2.63, 30.65], [-1.95, 2.59, 30.54], [0.96, 5.62, 30.69]], "relaxed_positions_A": [[-1.72, 5.84, 6.68], [-3.4, 7.85, 7.59], [-1.65, 9.83, 8.71], [-3.89, 5.94, 10.6], [-1.18, 7.93, 11.61], [-3.87, 9.92, 12.64], [-1.64, 5.95, 14.46], [-3.42, 7.93, 15.48], [-1.64, 9.92, 16.51], [-3.87, 5.95, 18.32], [-1.18, 7.93, 19.35], [-3.87, 9.92, 20.38], [-1.64, 5.95, 22.19], [-3.42, 7.93, 23.22], [-1.6, 9.91, 24.21], [-3.91, 6.02, 26.25], [-1.25, 7.88, 27.21], [-3.88, 9.97, 27.97], [-6.18, 5.84, 6.68], [1.07, 1.9, 7.59], [2.82, 3.88, 8.71], [-8.36, 5.94, 10.6], [-5.65, 7.93, 11.61], [0.59, 3.97, 12.64], [-6.11, 5.95, 14.46], [1.05, 1.98, 15.48], [2.83, 3.97, 16.51], [-8.34, 5.95, 18.32], [-5.65, 7.93, 19.35], [0.59, 3.97, 20.38], [-6.11, 5.95, 22.19], [1.05, 1.98, 23.22], [2.83, 4.0, 24.22], [-8.31, 5.96, 25.93], [-5.79, 8.01, 27.16], [0.33, 3.96, 28.0], [2.75, 5.84, 6.68], [1.07, 7.85, 7.59], [-1.65, 3.88, 8.71], [0.57, 5.94, 10.6], [-1.18, 1.98, 11.61], [-3.87, 3.97, 12.64], [2.83, 5.95, 14.46], [1.05, 7.93, 15.48], [-1.64, 3.97, 16.51], [0.59, 5.95, 18.32], [-1.18, 1.98, 19.35], [-3.87, 3.97, 20.38], [2.83, 5.95, 22.19], [1.05, 7.93, 23.22], [-1.62, 3.97, 24.25], [0.49, 5.91, 26.03], [-1.27, 1.91, 26.88], [-3.79, 3.89, 28.05], [-7.18, 6.29, 53.11], [-5.23, 9.44, 53.06], [3.46, 6.25, 52.56], [-5.33, 7.3, 52.22], [2.89, 4.57, 52.03], [-8.4, 7.11, 52.22], [-3.04, 10.23, 52.23], [-3.68, 5.83, 52.28], [-5.98, 5.31, 50.69], [-3.04, 8.12, 51.27], [-8.16, 6.84, 50.42], [-5.05, 10.31, 50.53], [-5.6, 7.8, 49.84], [-1.26, 9.3, 49.37], [-4.56, 9.17, 49.19], [-6.8, 6.13, 49.35], [0.87, 3.14, 49.72], [-3.25, 10.46, 48.87], [-5.3, 5.56, 48.18], [-3.4, 8.01, 48.29], [-7.54, 6.99, 47.87], [-5.64, 9.6, 47.81], [3.37, 6.13, 47.07], [-5.51, 7.55, 46.76], [2.17, 4.68, 46.71], [-0.06, 1.71, 46.71], [-3.55, 10.74, 46.67], [-3.49, 6.22, 46.36], [-5.95, 5.31, 45.6], [-3.38, 8.71, 45.59], [-8.18, 6.8, 45.21], [-5.61, 10.2, 45.22], [-5.72, 7.7, 44.45], [-1.31, 9.25, 44.14], [-4.53, 9.15, 44.1], [-6.76, 6.17, 44.09], [1.19, 3.09, 44.05], [-3.33, 10.59, 43.74], [-5.33, 5.54, 42.98], [-3.44, 8.1, 42.97], [-7.57, 7.03, 42.59], [-5.68, 9.58, 42.6], [3.37, 6.13, 41.83], [-5.51, 7.55, 41.52], [2.17, 4.68, 41.48], [-0.06, 1.71, 41.48], [-3.55, 10.74, 41.43], [-3.49, 6.22, 41.12], [-5.95, 5.31, 40.36], [-3.38, 8.71, 40.35], [-8.18, 6.8, 39.97], [-5.61, 10.2, 39.98], [-5.72, 7.7, 39.21], [-1.31, 9.25, 38.9], [-4.53, 9.15, 38.86], [-6.76, 6.17, 38.86], [1.19, 3.09, 38.81], [-3.33, 10.59, 38.5], [-5.33, 5.54, 37.74], [-3.44, 8.1, 37.73], [-7.57, 7.03, 37.35], [-5.68, 9.58, 37.36], [3.37, 6.13, 36.59], [-5.51, 7.55, 36.28], [2.17, 4.68, 36.24], [-0.06, 1.71, 36.24], [-3.55, 10.74, 36.19], [-3.49, 6.22, 35.88], [-5.97, 5.33, 35.16], [-3.41, 8.72, 35.14], [-8.19, 6.83, 34.71], [-5.66, 10.18, 34.72], [-5.66, 7.68, 33.95], [-1.34, 9.25, 33.66], [-4.54, 9.15, 33.63], [-6.76, 6.17, 33.63], [1.31, 3.03, 33.62], [-3.33, 10.59, 33.33], [-5.29, 5.44, 32.62], [-3.28, 8.09, 32.64], [-7.51, 6.95, 32.1], [-5.52, 9.61, 32.09], [3.4, 6.13, 31.31], [-5.61, 7.65, 30.86], [2.02, 4.77, 31.13], [-0.2, 1.82, 31.16], [-3.51, 10.75, 31.09], [-3.38, 6.16, 30.76], [-5.98, 5.53, 30.07], [-3.58, 8.66, 30.09], [-2.71, 3.32, 53.11], [-0.76, 6.46, 53.06], [-1.0, 9.22, 52.56], [-0.86, 4.32, 52.22], [-1.58, 7.54, 52.03], [-3.93, 4.14, 52.22], [1.43, 7.26, 52.23], [0.79, 2.85, 52.28], [-1.51, 2.34, 50.69], [1.42, 5.14, 51.27], [-3.69, 3.86, 50.42], [-0.59, 7.33, 50.53], [-1.13, 4.83, 49.84], [3.21, 6.32, 49.37], [-0.09, 6.2, 49.19], [-2.33, 3.15, 49.35], [-3.6, 6.11, 49.72], [1.22, 7.48, 48.87], [-0.83, 2.59, 48.18], [1.06, 5.03, 48.29], [-3.08, 4.02, 47.87], [-1.17, 6.62, 47.81], [-1.1, 9.1, 47.07], [-1.04, 4.58, 46.76], [-2.29, 7.66, 46.71], [-4.53, 4.69, 46.71], [0.92, 7.77, 46.67], [0.98, 3.24, 46.36], [-1.49, 2.34, 45.6], [1.09, 5.74, 45.59], [-3.72, 3.83, 45.21], [-1.14, 7.23, 45.22], [-1.25, 4.73, 44.45], [3.15, 6.28, 44.14], [-0.06, 6.17, 44.1], [-2.29, 3.2, 44.09], [-3.27, 6.07, 44.05], [1.13, 7.61, 43.74], [-0.87, 2.57, 42.98], [1.02, 5.12, 42.97], [-3.1, 4.05, 42.59], [-1.21, 6.61, 42.6], [-1.1, 9.1, 41.83], [-1.04, 4.58, 41.52], [-2.29, 7.66, 41.48], [-4.53, 4.69, 41.48], [0.92, 7.77, 41.43], [0.98, 3.24, 41.12], [-1.49, 2.34, 40.36], [1.09, 5.74, 40.35], [-3.72, 3.83, 39.97], [-1.14, 7.23, 39.98], [-1.25, 4.73, 39.21], [3.15, 6.28, 38.9], [-0.06, 6.17, 38.86], [-2.29, 3.2, 38.86], [-3.27, 6.07, 38.81], [1.13, 7.61, 38.5], [-0.87, 2.57, 37.74], [1.02, 5.12, 37.73], [-3.1, 4.05, 37.35], [-1.21, 6.61, 37.36], [-1.1, 9.1, 36.59], [-1.04, 4.58, 36.28], [-2.29, 7.66, 36.24], [-4.53, 4.69, 36.24], [0.92, 7.77, 36.19], [0.98, 3.24, 35.88], [-1.51, 2.36, 35.16], [1.05, 5.75, 35.13], [-3.74, 3.83, 34.7], [-1.17, 7.24, 34.72], [-1.26, 4.76, 33.95], [3.13, 6.28, 33.72], [-0.09, 6.19, 33.63], [-2.32, 3.21, 33.63], [-3.24, 6.01, 33.58], [1.16, 7.6, 33.28], [-0.77, 2.54, 32.67], [1.11, 5.07, 32.62], [-3.05, 3.96, 32.08], [-1.05, 6.66, 32.06], [-1.1, 9.09, 31.18], [-1.08, 4.66, 31.0], [-2.48, 7.73, 31.09], [-4.72, 4.8, 31.02], [0.96, 7.78, 31.01], [1.15, 3.16, 30.73], [-1.39, 2.51, 30.11], [1.01, 5.69, 30.05]], "largest_force_eV_per_A": 0.063}, "notes_on_the_results": {"warnings": ["The slab of CaMnO₃ carries a field, by which its levels are put 0.13 eV lower at the interface than in its middle. The values are less sure for that.", "Alone, the slab of CaMnO₃ has states deep in its gap, as a face that isn't fully reconstructed does. Its bare levels, the dipole and the work may therefore be far from a real surface's, and so may the line-up where the crystals hardly bond.", "In r²SCAN's narrower gaps the two crystals' bands overlap, so charge that passes between them may make the offsets too small.", "Alone, the slab of CaMnO₃ has rearranged, moving an atom of O by 2.4 Å. Its bare levels are that slab's, and the work is measured against it."]}, "run_times": ["structure search with the learned potential PET-MAD and D3 (234 atoms): 1,584 s on 16 vCPUs (AMD EPYC).", "r²SCAN+rVV10 potentials and edges of a bulk crystal in our DFT code, 2 runs (3 to 20 atoms): 4 to 11 s each on 16 vCPUs (AMD EPYC).", "HSE06 band edges of a bulk crystal in our DFT code, 2 runs (3 to 20 atoms): 7 to 27 s each on 16 vCPUs (AMD EPYC).", "r²SCAN+rVV10 relaxation of a slab in our DFT code, 2 runs (234 atoms): 2,069 to 3,809 s each on 60 vCPUs (AMD EPYC).", "r²SCAN+rVV10 single point of a slab in our DFT code (234 atoms): 429 s on 60 vCPUs (AMD EPYC).", "r²SCAN+rVV10 relaxation of a slab in our DFT code, 4 runs (54 to 180 atoms): 107 to 2,254 s each on 16 vCPUs (AMD EPYC, Intel Xeon).", "r²SCAN+rVV10 single point of a slab in our DFT code, 2 runs (54 to 180 atoms): 30 to 305 s each on 16 vCPUs (AMD EPYC).", "r²SCAN+rVV10 relaxation of a slab in our DFT code, with no result as it stopped with an error, 4 runs: 539 to 1,365 s each on 16 vCPUs (Intel Xeon)."]}